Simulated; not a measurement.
{"film": "amorphous In–Sb oxide (In:Sb = 5:1)", "defect": "an oxygen vacancy", "series": "Oxygen vacancies in amorphous In–Sb oxide (In:Sb = 5:1), from site to site", "method": "Plane-wave PAW DFT in our DFT code, at the one k-point (¼, ¼, ¼) and at the film's own fixed lattice. r²SCAN found the structures, with the middle of a smooth cutoff at 330 eV in the searches and then at 540 eV. HSE06, DD-PBE0 and HISS are single points at those structures, at 510 eV. DD-PBE0 has 1/ε∞ = 0.25 of exact exchange, by the film's calculated ε∞, and HISS is a double range-separated hybrid. An even number of electrons was relaxed without spin, and then tested for a lower magnetic state in r²SCAN, but in the hybrids only at saddles with a narrow gap. \"HSE06, relaxed\" is no single point, but has each structure converged again in HSE06. At each charge DFT relaxed starting structures about the site, and for a full shell that stayed there a learned potential proposed more. The lowest form at the site was taken, which needn't be the lowest in the cell. Where hops were searched, it then settled, step by step, into any lower minimum that it reaches with its electrons kept, either over less than 0.2 eV or, if that minimum is no hop away, by a way no higher than its lowest hop. Values are for the settled form unless they say otherwise. A vacancy lies at that O site of the perfect film which is left over when all O are matched to those by the least movement, so it can move while trapped electrons stay on some of the same metals. An ionised one often settles at another site, and its main level then includes that move. Annealing, which wasn't done, would let an ionised one find lower sites and the glass close up further about it, and so raise its levels. Where no other start held two electrons, some moved metals or an O by 1 to 3 Å to make room for them, and how fast such a form arises is unknown. A hop moves an O or H by over 1.5 Å to another site, or changes what an H is bonded to. It keeps any trapped electrons at every minimum and saddle on its way, and in r²SCAN has a barrier back of at least 0.15 eV. Its barrier is r²SCAN's highest saddle over the start, with no zero-point energy or correction for images. Where it has several, those within 0.1 eV of that one were tested too, and some lower ones, as where its prefactor is large. Its rate adds the waiting time over any of them that lengthens the wait by a quarter or more in some method. An untested one may still be the slowest. A rate is along that one way, and counts no time in any minimum but the start. A hop's end may fall further. A single hop may be undone, so these aren't the activation energies of diffusion. Climbing-image nudged elastic bands (NEBs) ran towards the likeliest neighbouring minima. A saddle was sought at each hump, and any that converged was relaxed down both sides, until saddles, or NEBs with no hump, joined the two ends, or a few rounds had run. The lowest hops found are given, with each sort of end in turn. Rates are from harmonic transition-state theory with quantum modes and no thermal expansion, times Skodje and Truhlar's tunnelling factor for a parabolic barrier. A prefactor is one saddle's rate divided by exp(−barrier/kT), so it includes the zero-point energy, which the barrier leaves out. Every method's rate has r²SCAN's prefactor, in which any other mode within 15 cm⁻¹ of zero counts as 15. The modes are the whole cell's, at the lower cutoff. Structures and charges are r²SCAN's. A metal counts as bonded to O and to H within 2.65 and 2.45 Å for In and 2.55 and 2.25 Å for Sb. A bond to O is broken or made if it passes that by 0.15 Å on both sides. Coordinates are in Å from the O, the vacant site, the H or the middle of two H.", "film's_making": "The film is modelled by 6 cubic and periodic cells of 160 atoms, with no surface and no hydrogen of their own. They're fully oxidised (In at +3, Sb at +5), so no cation dopes them, and they have no carriers. A learned potential cooled each from a melt, at 30 K/ps from 1,900 to 700 K, at no pressure. Its cations began mixed at random, and cells so small can't show whether they would separate. 4 more of this film's cells were dropped for an O–O bond. r²SCAN relaxed the cells to zero pressure, though a cube keeps a shear stress, mostly of 1 to 2 GPa, and aged them: it put a vacancy (neutral, and +2) or a proton at each O, or a hydride beside each metal atom, relaxed, undid that and relaxed again, and kept forms that were over 0.04 eV lower with no O–O or metal–metal bond. A wider search can still find lower ones. A sputtered or ALD film isn't made so, and its structure may differ.", "known_errors": "A random sample of defects was repeated, across some tens of amorphous oxides of In or Sn with various other cations. At the same structures, 55 r²SCAN barriers differed in VASP by 0.04 eV (root mean square; 5% of their mean). Against the RPA at the same structures, 227 barriers differed by 14% of their mean in r²SCAN, 8% in HSE06, 7% in DD-PBE0 and 18% in HISS (root mean squares). On average r²SCAN's were 7% lower, and HISS's 7% higher. The following tests are of the same methods in amorphous In–Ga–Zn oxides, and not in this film. At 34 sites r²SCAN's search was repeated with twice the effort and another seed. Of their 50 lowest barriers, 37 stayed within 0.05 eV. The rest moved by a median of 24%, and three several-fold, mostly as the defect began in another form. At the full cutoff and with opposite finite differences, 12 hops' r²SCAN prefactors moved by 0.08 of a decade (root mean square; 20%), but the harmonic approximation itself wasn't tested. Converged again in cells eight times as large, in r²SCAN at the lower cutoff, 61 barriers moved by 0.10 eV (root mean square; 12% of their mean), and most where the defect rearranges the film widely. Nine more had saddles whose filled level lay over r²SCAN's conduction edge or within 0.3 eV of it, and at least four of those ionised. Even with their electrons kept at the defect, the nine fell by 25% on average (17% in HSE06 at those structures), and two by over 75%. ", "lab_check": "Nothing that this method gives for defects in this film has been checked against measurements. Against six measured amorphous oxides with Sn or Mg, HSE06's gaps were on average 31% too narrow, and HISS's and DD-PBE0's 12 and 15% off (root mean squares). What follows is of the same method in oxides of In, Ga and Zn alone. We found no measured barrier or rate that is known to be this defect's, so these values are unchecked. Models of films' anneals and transistors' drift that were built on like calculations have missed their tests against measurements.", "cell": {"atoms": "In50 Sb10 O100", "side_Å": 12.8, "film's_density_g/cm³": 6.74}, "site": "cell 3, site 70 (In3Sb), an O that was chosen at random, apart from its cell's others", "charges": [{"charge": "+2", "start": {"vacant_O_site_in_the_perfect_film,_which_isn't_the_chosen_one": {"its_metals_(and_how_many_O_each_has)": "Sb at 2.06 Å (6 O), In at 2.25 Å (6 O), In at 2.26 Å (6 O), In at 2.26 Å (6 O)", "Bader_charge_e": -1.3, "electron's_potential_energy_over_the_mean_at_O_eV": -0.2}}, "search": "20 relaxations at neighbouring places, 59 NEBs and 60 saddles", "hops": [{"hop": "the vacancy moves", "saddles_on_the_way": 5, "at_the_highest": "a rearrangement on the way", "film's_change": {"furthest_move": "O by 1.72 Å", "move_over_0.5_Å": "24 O, 8 In and 1 Sb", "bonds_broken": "19 In–O", "bonds_made": "22 In–O and 1 Sb–O"}, "saddle": {"its_unstable_mode_moves_most": "O", "moving_O's_metals": "In at 2.04 Å (5 O), In at 2.08 Å (5 O), In at 2.58 Å (6 O)", "atoms_within_3.5_Å_of_the_moving_O_xyz": "O 0.00 0.00 0.00; In 0.53 -0.90 1.76; In 1.45 0.65 -1.34; In -0.68 2.11 1.31; O 2.63 0.94 0.55; In -0.08 -2.63 -1.15; O -1.12 0.28 2.69; O 0.16 1.26 -2.87; O -1.20 -1.65 -2.46; O -2.48 2.14 0.26; O 2.43 -1.81 1.42; O 3.04 -0.74 -1.31", "imaginary_wavenumber_cm⁻¹": 166}, "end": {"metals_about_the_emptied_site": "In3"}, "end_over_the_start_eV": {"r²SCAN": -0.36, "HSE06": -0.42, "DD-PBE0": -0.42, "HISS": -0.49, "HSE06, relaxed": -0.44}, "barrier_eV": {"r²SCAN": 0.37, "HSE06": 0.39, "DD-PBE0": 0.4, "HISS": 0.46, "HSE06, relaxed": 0.31}, "barrier's_range_across_methods": {"eV": 0.14, "percent_of_their_mean": 37}, "repeats": [{"method": "Exact exchange with RPA correlation in our DFT code, on r²SCAN's orbitals, with a screening cutoff of 200 eV and at the same k-point and structures. The program warns of so coarse a mesh, but in one InGaZnO₄ cell a 2×2×2 one moved a level and two barriers by under 0.01 eV (about 1% of a barrier).", "barrier_eV": 0.43}], "zero-point_change_eV": -0.01, "other_saddles_that_slow_it": [{"over_r²SCAN's_highest_eV": {"r²SCAN": -0.07, "HSE06": -0.06, "DD-PBE0": -0.06, "HISS": -0.05}, "imaginary_wavenumber_cm⁻¹": 43, "zero-point_change_eV": -0.01, "prefactor_THz": {"100 °C": 3.6, "250 °C": 3.4, "400 °C": 3.3}}], "rates": {"100 °C": {"prefactor_THz": 2.2, "log10_of_the_rate_per_second": {"r²SCAN": 7.3, "HSE06": 7.0, "DD-PBE0": 6.9, "HISS": 6.1, "HSE06, relaxed": 8.1}, "range_in_decades": 2.0}, "250 °C": {"prefactor_THz": 2.2, "log10_of_the_rate_per_second": {"r²SCAN": 8.7, "HSE06": 8.5, "DD-PBE0": 8.4, "HISS": 7.9, "HSE06, relaxed": 9.3}, "range_in_decades": 1.4}, "400 °C": {"prefactor_THz": 2.2, "log10_of_the_rate_per_second": {"r²SCAN": 9.4, "HSE06": 9.3, "DD-PBE0": 9.3, "HISS": 8.8, "HSE06, relaxed": 9.9}, "range_in_decades": 1.1}}, "notes": ["Its rates count the other saddle given too, while the barrier and the prefactor beside them are those of r²SCAN's highest alone. A height over it is from single points at both saddles, as the search left them, with spin tested only at a narrow gap. Relaxed HSE06 takes HSE06's."]}, {"hop": "the vacancy moves", "saddles_on_the_way": 2, "film's_change": {"furthest_move": "O by 1.63 Å", "move_over_0.5_Å": "6 O, 1 Sb and 1 In", "bonds_broken": "4 In–O and 1 Sb–O", "bonds_made": "2 In–O and 2 Sb–O"}, "saddle": {"its_unstable_mode_moves_most": "O", "moving_O's_metals": "In at 2.04 Å (6 O), In at 2.07 Å (6 O)", "atoms_within_3.5_Å_of_the_moving_O_xyz": "O 0.00 0.00 0.00; In -0.03 0.78 1.89; In -1.40 -0.60 -1.41; O 2.02 0.13 1.78; O -0.17 0.75 -2.69; O -2.14 1.54 -1.22; Sb -0.56 2.50 -1.61; Sb 2.97 -0.55 0.30; O -2.53 -2.05 -0.29; O 2.43 -2.09 -0.78; O -0.52 -2.33 -2.29; O 0.56 2.92 1.54; O 3.08 0.51 -1.26", "imaginary_wavenumber_cm⁻¹": 122}, "end": {"metals_about_the_emptied_site": "In2Sb"}, "end_over_the_start_eV": {"r²SCAN": -0.42, "HSE06": -0.51, "DD-PBE0": -0.51, "HISS": -0.58, "HSE06, relaxed": -0.54}, "barrier_eV": {"r²SCAN": 0.44, "HSE06": 0.42, "DD-PBE0": 0.42, "HISS": 0.43, "HSE06, relaxed": 0.35}, "barrier's_range_across_methods": {"eV": 0.1, "percent_of_their_mean": 23}, "zero-point_change_eV": 0.01, "rates": {"100 °C": {"prefactor_THz": 5.8, "log10_of_the_rate_per_second": {"r²SCAN": 6.8, "HSE06": 7.1, "DD-PBE0": 7.0, "HISS": 7.0, "HSE06, relaxed": 8.1}, "range_in_decades": 1.3}, "250 °C": {"prefactor_THz": 6.3, "log10_of_the_rate_per_second": {"r²SCAN": 8.5, "HSE06": 8.8, "DD-PBE0": 8.7, "HISS": 8.7, "HSE06, relaxed": 9.4}, "range_in_decades": 0.9}, "400 °C": {"prefactor_THz": 6.5, "log10_of_the_rate_per_second": {"r²SCAN": 9.5, "HSE06": 9.7, "DD-PBE0": 9.6, "HISS": 9.6, "HSE06, relaxed": 10.2}, "range_in_decades": 0.7}}}, {"hop": "the vacancy moves", "saddles_on_the_way": 1, "film's_change": {"furthest_move": "O by 2.04 Å", "move_over_0.5_Å": "13 O, 4 In and 1 Sb", "bonds_broken": "11 In–O", "bonds_made": "13 In–O and 1 Sb–O"}, "saddle": {"its_unstable_mode_moves_most": "O", "moving_O's_metals": "In at 2.11 Å (5 O), In at 2.13 Å (6 O), In at 2.41 Å (6 O), Sb at 2.49 Å (6 O)", "atoms_within_3.5_Å_of_the_moving_O_xyz": "O 0.00 0.00 0.00; In -1.71 -1.22 -0.22; In -0.39 2.08 -0.20; O 1.90 1.30 -0.58; In 1.80 -0.76 -1.41; Sb 1.98 0.76 1.31; O -0.43 -2.66 0.67; O 2.63 -1.05 0.57; O -2.59 0.01 -1.57; O 1.29 -0.33 2.73; O 0.97 2.40 1.59; O -1.82 2.19 1.44; In 1.44 -2.38 1.82; O -2.80 -1.02 1.61; In -1.83 0.69 2.84", "imaginary_wavenumber_cm⁻¹": 70}, "end": {"metals_about_the_emptied_site": "In4"}, "end_over_the_start_eV": {"r²SCAN": 0.09, "HSE06": 0.03, "DD-PBE0": 0.04, "HISS": 0.09, "HSE06, relaxed": -0.04}, "barrier_eV": {"r²SCAN": 0.84, "HSE06": 0.86, "DD-PBE0": 0.87, "HISS": 1.07, "HSE06, relaxed": 0.83}, "barrier's_range_across_methods": {"eV": 0.25, "percent_of_their_mean": 28}, "zero-point_change_eV": -0.02, "rates": {"100 °C": {"prefactor_THz": 4.5, "log10_of_the_rate_per_second": {"r²SCAN": 1.4, "HSE06": 1.0, "DD-PBE0": 0.8, "HISS": -1.9, "HSE06, relaxed": 1.5}, "range_in_decades": 3.4}, "250 °C": {"prefactor_THz": 4.1, "log10_of_the_rate_per_second": {"r²SCAN": 4.6, "HSE06": 4.3, "DD-PBE0": 4.2, "HISS": 2.3, "HSE06, relaxed": 4.7}, "range_in_decades": 2.4}, "400 °C": {"prefactor_THz": 4.0, "log10_of_the_rate_per_second": {"r²SCAN": 6.3, "HSE06": 6.1, "DD-PBE0": 6.1, "HISS": 4.6, "HSE06, relaxed": 6.4}, "range_in_decades": 1.9}}}]}, {"charge": "0", "start": {"vacant_O_site_in_the_perfect_film": {"its_metals_(and_how_many_O_each_has)": "Sb at 2.09 Å (6 O), In at 2.12 Å (6 O), In at 2.20 Å (6 O), In at 2.26 Å (5 O)", "Bader_charge_e": -1.3, "electron's_potential_energy_over_the_mean_at_O_eV": -0.61}, "trapped_electrons": {"of_the_highest_filled_level": "Sb with 5 O has 11% (and gains 0.54 e), In with 5 O has 10% (and gains 0.34 e)", "closest_of_those_metals": "Sb–In at 3.07 Å, against 3.19 in the perfect film"}}, "search": "13 relaxations at neighbouring places, 7 NEBs and 6 saddles", "ionising": "It can give electrons to the conduction band. In r²SCAN the lowest such way found has its top 0.00 eV over the start. That is only an upper bound, and has no rate, since the band lies well over its true edge at this k-point.", "hops": "None with a converged saddle and its electrons trapped all the way was found within about 3.5 eV, which doesn't show that there is none.", "notes": ["The search went on past any minimum in which its electrons stayed on the same two metals, or in the same lone pair of a Sn, Sb or Ge, and counted that as its own site."]}], "note_on_the_runs": "A run of rough relaxations has up to four, with the time of all and the steps of the longest.", "run_times": ["rough r²SCAN relaxations of a search, in our DFT code, 10 runs (159 atoms): 74 to 2,439 s each on 4 vCPUs (AMD EPYC, Intel Xeon).", "rough r²SCAN bands, with their saddles and descents, in our DFT code, 66 runs (159 atoms): 179 to 6,389 s each on 4 vCPUs (AMD EPYC, Intel Xeon).", "r²SCAN saddle search and single point, in our DFT code, 4 runs (159 atoms): 216 to 407 s each on 8 vCPUs (AMD EPYC, Intel Xeon).", "single points in HSE06, DD-PBE0, HISS, with the search for lower states, in our DFT code, 2 runs (159 atoms): 41 to 42 s each on one H100.", "HSE06 saddle search and single point, in our DFT code (159 atoms): 50 s on one H100.", "r²SCAN relaxation and single point, in our DFT code, 4 runs (159 atoms): 332 to 403 s each on 8 vCPUs (Intel Xeon).", "HSE06 relaxation and single point, in our DFT code (159 atoms): 23 s on one H100.", "the whole cell's rough r²SCAN force constants, by finite differences, in our DFT code, 6 runs (159 atoms): 156 to 188 s each on one H100.", "single points in HSE06, DD-PBE0, HISS, with the search for lower states, in our DFT code, 4 runs (159 atoms): 609 to 891 s each on 16 vCPUs (AMD EPYC, Intel Xeon).", "HSE06 saddle search and single point, in our DFT code, 2 runs (159 atoms): 1,170 to 2,094 s each on 16 vCPUs (Intel Xeon).", "HSE06 relaxation and single point, in our DFT code, 2 runs (159 atoms): 450 to 511 s each on 16 vCPUs (AMD EPYC, Intel Xeon).", "single point with r²SCAN, then the RPA, in our DFT code, 2 runs (159 atoms): 87 to 88 s each on one H100.", "single points in r²SCAN, HSE06, DD-PBE0, HISS, with the search for lower states, in our DFT code, 3 runs (159 atoms): 37 to 49 s each on one H100."]}